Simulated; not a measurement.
{"material": "I4/mcm W₅Si₃(110) on P-4m2 AlInAs₂(100) [zincblende (110)]", "family": "metals on semiconductors and insulators", "design": {"substrate": "AlInAs2", "film": "W5Si3", "fit": 1}, "method": "One abrupt interface between two stoichiometric slabs in vacuum, at 0 K, with the film strained to the substrate. Indices are on the axes of each space group's standard setting. Each crystal was relaxed beforehand in r²SCAN+rVV10 in VASP. The learned potential PET-MAD ranked its faces and endings, and with D3 chose the arrangement, and but for magnetic metals and some other magnets set the film's thinning and inner displacements and each slab's far face, which DFT holds as they are. r²SCAN+rVV10 in our DFT code (PAW, 480 eV, dipole correction) relaxed up to 6 Å on each side of the interface, and the same atoms of each slab alone, for up to three pairs of endings. The values are those of the pair with the highest work of separation less the cost of its two cuts, which is the potential's less what the bare slabs gain in DFT. Band edges are those of the unstrained bulk crystals in HSE06, plus any spin–orbit shift from r²SCAN in VASP, lined up by the atoms' potentials in each slab's middle, and followed to the interface along any field there.", "check_against_measurements": {"summary": "The barriers were compared with published measurements on 249 pairs, whatever face was measured and with a pair's two barriers related by its measured gap, and were 0.45 eV off for electrons and 0.53 for holes (root mean square), with the largest misses on wide gaps. Their differences between two substrates under one metal beat predicting none, though for electrons only narrowly without the gaps of over 5 eV, but those between two metals on one substrate didn't: they were 0.44 eV off against 0.38, though 70% of those measured at 0.2 eV or more had the right sign. The works were compared with those of 62 pairs, mostly from liquid drops on ceramics or glass and then raised by 28% (the median by which the solid metals' calculated surface energies exceed their liquids' measured surface tensions), and were 0.76 J/m² too high on average, most of all on nitrides, SiC and diamond, and their differences were worse than predicting none (1.04 against 0.54 J/m²). The dipole is unchecked. Where two metals' barriers were calculated to differ by 0.65 eV or more, the measured difference was typically a third of that, so a ranking of metals is the calculation's, and may not hold in real contacts. The 25 electron barriers that were calculated at 0.6 eV or less, with 1.5 eV or more for holes, were 0.5 eV too low on average. About a fifth of the library was added after this comparison: most of its magnets, ordered alloys and semimetals, every crystal of over 24 atoms, and those with Pr, Nd or a noble gas. Eleven electron barriers with those metals, seven of them Cr's, were then 0.77 eV off, or 0.43 without Cr on BN, which was 2.2 eV too low. Three more were stopped unfinished.", "properties": {"electron barrier": {"bar": "missed, with an error in a change of substrate of 0.63 eV, against a bar of 0.40 and 1.31 for predicting no change", "least_change_taken_as_resolved": "0.65 eV"}, "hole barrier": {"bar": "missed, with an error in a change of substrate of 0.80 eV, against a bar of 0.40 and 1.71 for predicting no change", "least_change_taken_as_resolved": "0.8 eV"}}, "failed": {"a barrier's change between two metals on one substrate": "an error of 0.44 eV, against a bar of 0.40 and 0.38 for predicting no change", "work of separation": "an error in a change of 1.04 J/m², against a bar of 0.45 and 0.54 for predicting no change"}}, "known_limit": "Against measurements of liquid metals on crystals with a gap, this method's works of separation did worse than predicting no change. They are those of ideal, clean faces, and can be many times the measured ones, above all on diamond, SiC and nitrides.", "warnings": ["Under this face, AlInAs₂'s ordered cell has planes with unlike shares of In and Al, where a random alloy's are alike. So its bare levels and the values belong to this ordering and ending, and needn't be the alloy's.", "AlInAs₂ is a small ordered cell, which stands for a crystal whose mixed atoms are usually disordered. Its gap and band edges may differ from a random one's by a few tenths of an eV.", "Nothing tests how far the two crystals would react in time, or whether this interface could be grown. Other faces, endings or oxygen contents can give very different values."], "caution": "Some of these results are doubtful; see the notes after them.", "substrate": {"formula": "AlInAs2", "space_group": "P-4m2", "lattice_lengths_A": [4.14, 4.14, 5.898], "face": "(100)", "cells_in_the_ending": 1, "outer_planes_before_relaxing": "AlAs, InAs at 2.1 Å", "on_the_relaxed_bare_face": "each element's outermost atom lies at a depth of 0.0 Å for As, 0.8 Å for Al and 2.2 Å for In", "hse06_gap_eV": 1.4, "r2scan_rvv10_gap_without_spin_orbit_coupling_eV": 1.22, "spin_orbit_coupling_included": true, "bare_ionisation_energy_eV": 5.44, "bare_electron_affinity_eV": 4.04}, "film": {"formula": "W5Si3", "space_group": "I4/mcm", "lattice_lengths_A": [9.595, 9.595, 4.925], "face": "(110)", "cells_in_the_ending": 1, "outer_planes_before_relaxing": "W₂Si, W₂ at 1.0 Å, W₂Si₂ at 2.4 Å", "on_the_relaxed_bare_face": "each element's outermost atom lies at a depth of 0.0 Å for Si and 0.3 Å for W", "note": "The lattice lengths are the unstrained crystal's, and the bare levels the strained film's.", "bare_work_function_eV": 4.72}, "fit": "3 cells of W₅Si₃(110) on 4 of AlInAs₂(100), with [1-11] along [011], in 97.7 Å² and 192 atoms; the film is strained by −0.1% and −2.5% in the plane and +1.1% along its normal", "values": {"electron_barrier_eV": 0.39, "hole_barrier_eV": 1.01, "work_of_separation_J_per_m2": 2.36, "shortest_distance_across_A": 2.39, "interface_dipole_eV": 0.29}, "standard_errors": {}, "definitions": {"electron_barrier_eV": "The substrate's conduction edge less the Fermi level.", "hole_barrier_eV": "The Fermi level less the substrate's valence edge.", "work_of_separation_J_per_m2": "The energy to part the interface into two relaxed slabs, with the film still strained.", "shortest_distance_across_A": "The shortest distance between an atom of the substrate and one of the film.", "interface_dipole_eV": "How far joining raises the film's levels against the substrate's, from where a common vacuum level puts them."}, "search": ["the learned potential PET-MAD, with D3's dispersion, relaxed 48 placings of 6 pairs of endings, and has a work of separation of 2.46 J/m² for this one", "AlInAs₂ ends, before relaxing and in one cell of its face, in AlAs, InAs at 2.1 Å", "W₅Si₃ ends, before relaxing and in one cell of its face, in W₂Si, W₂ at 1.0 Å, W₂Si₂ at 2.4 Å", "AlInAs₂'s indices are on its ordered cell's axes, and its (100) is the (110) face of its parent zincblende"], "other_endings": ["in the same DFT with AlInAs₂ ending in InAs, AlAs at 2.1 Å, which ranks 0.19 J/m² behind: electron barrier 0.32 eV, hole barrier 1.08 eV, dipole +0.47 eV and work of separation 2.18 J/m², with a bare ionisation energy of 5.33 eV for AlInAs₂ and Si–As nearest across (its joined cell's furthest atom, of In, moved 1.68 Å; less sure, for a rearranged joined cell and the start of a reaction or of mixing)", "in the same DFT with W₅Si₃ ending in Si, W₂Si at 1.0 Å, W₂ at 2.0 Å (the cut goes through a plane of Si₂, and leaves it partly filled, with Si), which ranks 0.98 J/m² behind: electron barrier 0.78 eV, hole barrier 0.62 eV, dipole +0.17 eV and work of separation 1.43 J/m², with a bare work function of 4.99 eV for W₅Si₃ and Si–As nearest across (its joined cell's furthest atom, of Al, moved 1.77 Å; less sure, for a rearranged joined cell)"], "bonding": "shortest distance across 2.39 Å (Si–Al, the film's atom first); contacts within 1.17 times their covalent radii and 0.7 Å of both atoms' shortest: Si–Al 2.0 per nm² at 2.39–2.55 Å, Si–As 2.0 per nm² at 2.49–2.51 Å, W–As 12.3 per nm² at 2.54–2.98 Å, W–Al 13.3 per nm² at 2.64–3.17 Å", "structure": {"cell_A": [[4.14, 5.898, 0.0], [-12.419, 5.898, 0.0], [0.0, 0.0, 51.2]], "symbols": "In As Al As In As Al As In As Al As In As Al As In As Al As In As Al As In As Al As In As Al As In As Al As In As Al As In As Al As In As Al As In As Al As In As Al As In As Al As In As Al As In As Al As In As Al As In As Al As In As Al As In As Al As In As Al As In As Al As In As Al As Si Si W W Si W W W W Si Si W W Si W W Si Si W W Si W W W W Si Si W W Si W W Si Si W W Si W W W W Si Si W W Si W W Si Si W W Si W W W W Si Si W W Si W W Si Si W W Si W W W W Si Si W W Si W W Si Si W W Si W W W W Si Si W W Si W W", "substrate_atoms": 96, "positions_from_the_learned_potential_A": [[-8.28, 5.46, 7.55], [-6.21, 9.97, 6.89], [-6.21, 8.85, 9.08], [-8.28, 7.5, 9.14], [-8.28, 5.88, 11.24], [-6.21, 10.16, 11.2], [-6.21, 8.85, 13.28], [-8.28, 7.5, 13.28], [-8.28, 5.9, 15.35], [-6.21, 10.2, 15.35], [-6.21, 8.85, 17.42], [-8.28, 7.5, 17.42], [-8.28, 5.9, 19.49], [-6.21, 10.2, 19.49], [-6.21, 8.85, 21.56], [-8.28, 7.5, 21.56], [-8.28, 5.9, 23.63], [-6.21, 10.2, 23.63], [-6.21, 8.81, 25.69], [-8.3, 7.55, 25.62], [-8.33, 5.74, 27.43], [-6.27, 10.1, 27.81], [-5.94, 9.47, 30.22], [-8.25, 7.16, 29.62], [-4.14, 5.46, 7.55], [-6.21, 4.08, 6.89], [-2.07, 8.85, 9.08], [-4.14, 7.5, 9.14], [-4.14, 5.88, 11.24], [-6.21, 4.27, 11.2], [-6.21, 2.95, 13.28], [-4.14, 7.5, 13.28], [-4.14, 5.9, 15.35], [-6.21, 4.3, 15.35], [-6.21, 2.95, 17.42], [-4.14, 7.5, 17.42], [-4.14, 5.9, 19.49], [-6.21, 4.3, 19.49], [-6.21, 2.95, 21.56], [-4.14, 7.5, 21.56], [-4.14, 5.9, 23.63], [-6.21, 4.3, 23.63], [-2.12, 8.79, 25.67], [-4.17, 7.4, 25.83], [-4.14, 5.77, 27.96], [-6.25, 4.19, 27.77], [-7.45, 3.57, 29.83], [-4.24, 7.14, 30.29], [-8.28, 11.36, 7.55], [2.07, 4.08, 6.89], [-10.35, 8.85, 9.08], [0.0, 1.6, 9.14], [-8.28, 11.78, 11.24], [2.07, 4.27, 11.2], [2.07, 2.95, 13.28], [0.0, 1.6, 13.28], [0.0, 0.0, 15.35], [2.07, 4.3, 15.35], [2.07, 2.95, 17.42], [0.0, 1.6, 17.42], [0.0, 0.0, 19.49], [2.07, 4.3, 19.49], [2.07, 2.95, 21.56], [0.0, 1.6, 21.56], [0.0, 0.0, 23.63], [2.07, 4.3, 23.63], [2.07, 2.96, 25.61], [0.03, 1.63, 25.76], [-12.3, 6.01, 27.9], [2.14, 4.5, 27.49], [-10.02, 9.17, 29.49], [0.0, 1.28, 30.41], [-0.0, 5.46, 7.55], [-2.07, 4.08, 6.89], [-2.07, 2.95, 9.08], [0.0, 7.5, 9.14], [0.0, 5.88, 11.24], [-2.07, 4.27, 11.2], [-2.07, 2.95, 13.28], [-0.0, 7.5, 13.28], [0.0, 5.9, 15.35], [-2.07, 4.3, 15.35], [-2.07, 2.95, 17.42], [-0.0, 7.5, 17.42], [0.0, 5.9, 19.49], [-2.07, 4.3, 19.49], [-2.07, 2.95, 21.56], [-0.0, 7.5, 21.56], [0.0, 5.9, 23.63], [-2.07, 4.3, 23.63], [-2.04, 2.98, 25.73], [0.01, 7.56, 25.66], [-0.04, 5.95, 27.7], [-1.99, 4.24, 27.89], [-1.46, 3.5, 30.24], [-0.33, 7.65, 29.71], [-2.82, 5.31, 44.31], [-4.21, 7.28, 44.3], [-5.17, 5.12, 43.17], [-7.38, 3.54, 43.17], [-4.9, 2.37, 43.2], [-2.67, 6.9, 42.22], [-2.99, 3.72, 42.22], [-6.97, 5.31, 40.79], [-5.59, 3.35, 40.79], [-4.4, 5.66, 40.82], [-4.01, 8.89, 40.82], [-2.95, 3.75, 39.44], [-2.71, 6.88, 39.44], [-4.9, 2.37, 38.51], [-7.39, 3.54, 38.41], [-5.17, 5.12, 38.41], [-4.21, 7.28, 37.39], [-2.83, 5.31, 37.39], [-3.79, 3.14, 36.38], [-1.86, 7.47, 36.38], [-6.28, 4.34, 36.29], [-4.09, 8.85, 35.34], [-4.33, 5.72, 35.34], [-5.58, 3.35, 34.01], [-6.96, 5.32, 34.0], [-3.01, 3.71, 34.0], [-2.61, 6.94, 34.0], [-4.26, 5.75, 32.56], [-4.09, 8.87, 32.66], [-6.2, 4.41, 31.7], [-1.95, 7.51, 31.65], [-3.74, 3.17, 31.68], [-5.58, 9.25, 44.31], [-11.11, 5.31, 44.3], [-7.93, 9.05, 43.17], [-10.14, 7.47, 43.17], [-7.66, 6.3, 43.2], [-9.57, 4.94, 42.22], [-5.75, 7.66, 42.22], [-9.73, 9.25, 40.79], [-8.35, 7.28, 40.79], [-7.16, 9.59, 40.82], [-10.91, 6.93, 40.82], [-5.71, 7.68, 39.44], [-9.61, 4.91, 39.44], [-7.66, 6.3, 38.51], [-10.15, 7.47, 38.41], [-7.93, 9.05, 38.41], [-11.11, 5.31, 37.39], [-5.59, 9.25, 37.39], [-6.55, 7.09, 36.39], [-8.77, 5.51, 36.39], [-9.04, 8.25, 36.31], [-10.99, 6.87, 35.34], [-7.1, 9.64, 35.35], [-8.35, 7.29, 34.02], [-9.75, 9.23, 34.05], [-5.79, 7.6, 33.98], [-9.52, 4.97, 33.99], [-7.09, 9.64, 32.6], [-10.96, 6.81, 32.58], [-9.06, 8.27, 31.69], [-8.73, 5.48, 31.62], [-6.54, 7.15, 31.61], [-0.06, 1.38, 44.31], [-1.45, 3.35, 44.3], [-2.41, 1.19, 43.17], [-0.48, 5.51, 43.17], [2.0, 4.33, 43.2], [0.09, 2.97, 42.22], [3.91, 5.69, 42.22], [-0.07, 7.28, 40.79], [1.31, 5.31, 40.79], [-1.64, 1.73, 40.82], [-1.25, 4.96, 40.82], [3.95, 5.72, 39.44], [0.05, 2.94, 39.44], [2.0, 4.33, 38.51], [-0.49, 5.51, 38.41], [-2.41, 1.19, 38.41], [-1.45, 3.35, 37.39], [-0.07, 1.38, 37.39], [3.1, 5.12, 36.39], [0.88, 3.54, 36.38], [0.61, 6.32, 36.27], [-1.31, 4.92, 35.33], [-1.58, 1.78, 35.33], [1.3, 5.31, 33.99], [-0.06, 7.27, 33.9], [3.86, 5.66, 33.99], [0.1, 2.99, 33.95], [-1.64, 1.77, 32.52], [-1.35, 4.94, 32.54], [0.63, 6.16, 31.45], [0.92, 3.49, 31.65], [3.11, 5.06, 31.7]], "relaxed_positions_A": [[-8.28, 5.46, 7.55], [-6.21, 9.97, 6.89], [-6.21, 8.85, 9.08], [-8.28, 7.5, 9.14], [-8.28, 5.88, 11.24], [-6.21, 10.16, 11.2], [-6.21, 8.85, 13.28], [-8.28, 7.5, 13.28], [-8.28, 5.9, 15.35], [-6.21, 10.2, 15.35], [-6.21, 8.85, 17.42], [-8.28, 7.5, 17.42], [-8.28, 5.9, 19.49], [-6.21, 10.2, 19.49], [-6.21, 8.85, 21.56], [-8.28, 7.5, 21.56], [-8.28, 5.9, 23.63], [-6.21, 10.2, 23.63], [-6.2, 8.82, 25.7], [-8.29, 7.53, 25.63], [-8.33, 5.73, 27.46], [-6.3, 10.12, 27.79], [-5.95, 9.46, 30.2], [-8.23, 7.17, 29.65], [-4.14, 5.46, 7.55], [-6.21, 4.08, 6.89], [-2.07, 8.85, 9.08], [-4.14, 7.5, 9.14], [-4.14, 5.88, 11.24], [-6.21, 4.27, 11.2], [-6.21, 2.95, 13.28], [-4.14, 7.5, 13.28], [-4.14, 5.9, 15.35], [-6.21, 4.3, 15.35], [-6.21, 2.95, 17.42], [-4.14, 7.5, 17.42], [-4.14, 5.9, 19.49], [-6.21, 4.3, 19.49], [-6.21, 2.95, 21.56], [-4.14, 7.5, 21.56], [-4.14, 5.9, 23.63], [-6.21, 4.3, 23.63], [-2.13, 8.79, 25.68], [-4.17, 7.39, 25.82], [-4.15, 5.76, 27.97], [-6.26, 4.16, 27.79], [-7.46, 3.55, 29.86], [-4.25, 7.15, 30.26], [-8.28, 11.36, 7.55], [2.07, 4.08, 6.89], [-10.35, 8.85, 9.08], [0.0, 1.6, 9.14], [-8.28, 11.78, 11.24], [2.07, 4.27, 11.2], [2.07, 2.95, 13.28], [0.0, 1.6, 13.28], [0.0, 0.0, 15.35], [2.07, 4.3, 15.35], [2.07, 2.95, 17.42], [0.0, 1.6, 17.42], [0.0, 0.0, 19.49], [2.07, 4.3, 19.49], [2.07, 2.95, 21.56], [0.0, 1.6, 21.56], [0.0, 0.0, 23.63], [2.07, 4.3, 23.63], [2.08, 2.96, 25.63], [0.03, 1.65, 25.71], [-12.31, 6.08, 27.89], [2.16, 4.51, 27.48], [-9.83, 9.42, 29.6], [-0.03, 1.27, 30.39], [-0.0, 5.46, 7.55], [-2.07, 4.08, 6.89], [-2.07, 2.95, 9.08], [0.0, 7.5, 9.14], [0.0, 5.88, 11.24], [-2.07, 4.27, 11.2], [-2.07, 2.95, 13.28], [0.0, 7.5, 13.28], [0.0, 5.9, 15.35], [-2.07, 4.3, 15.35], [-2.07, 2.95, 17.42], [0.0, 7.5, 17.42], [0.0, 5.9, 19.49], [-2.07, 4.3, 19.49], [-2.07, 2.95, 21.56], [0.0, 7.5, 21.56], [0.0, 5.9, 23.63], [-2.07, 4.3, 23.63], [-2.05, 2.98, 25.74], [0.01, 7.55, 25.67], [-0.02, 5.92, 27.72], [-1.99, 4.22, 27.91], [-1.51, 3.46, 30.27], [-0.3, 7.64, 29.72], [-2.83, 5.3, 44.33], [-4.21, 7.27, 44.33], [-5.17, 5.11, 43.2], [-7.38, 3.53, 43.2], [-4.9, 2.35, 43.23], [-2.67, 6.89, 42.24], [-2.99, 3.71, 42.24], [-6.97, 5.3, 40.82], [-5.59, 3.33, 40.82], [-4.4, 5.65, 40.85], [-4.02, 8.88, 40.85], [-2.95, 3.74, 39.47], [-2.71, 6.86, 39.47], [-4.9, 2.35, 38.54], [-7.39, 3.53, 38.44], [-5.17, 5.1, 38.44], [-4.21, 7.27, 37.42], [-2.83, 5.3, 37.42], [-3.8, 3.14, 36.41], [-1.86, 7.46, 36.39], [-6.28, 4.33, 36.3], [-4.1, 8.84, 35.34], [-4.32, 5.71, 35.34], [-5.59, 3.34, 34.0], [-6.96, 5.3, 33.99], [-3.03, 3.71, 34.03], [-2.6, 6.92, 34.02], [-4.27, 5.75, 32.58], [-4.1, 8.87, 32.7], [-6.17, 4.39, 31.68], [-1.94, 7.49, 31.67], [-3.75, 3.15, 31.71], [-5.59, 9.23, 44.33], [-11.11, 5.3, 44.33], [-7.93, 9.04, 43.2], [-10.14, 7.46, 43.2], [-7.66, 6.28, 43.23], [-9.57, 4.92, 42.24], [-5.75, 7.64, 42.24], [-9.73, 9.23, 40.82], [-8.35, 7.27, 40.82], [-7.16, 9.58, 40.85], [-10.92, 6.91, 40.85], [-5.71, 7.67, 39.47], [-9.61, 4.9, 39.47], [-7.66, 6.28, 38.54], [-10.15, 7.46, 38.44], [-7.93, 9.04, 38.44], [-11.11, 5.3, 37.42], [-5.59, 9.23, 37.42], [-6.56, 7.07, 36.41], [-8.76, 5.49, 36.41], [-9.04, 8.24, 36.33], [-11.0, 6.87, 35.34], [-7.11, 9.62, 35.34], [-8.35, 7.28, 34.03], [-9.74, 9.23, 34.06], [-5.8, 7.58, 34.02], [-9.53, 5.0, 34.01], [-7.04, 9.64, 32.6], [-10.98, 6.82, 32.58], [-9.04, 8.26, 31.73], [-8.72, 5.47, 31.64], [-6.54, 7.16, 31.65], [-0.07, 1.37, 44.33], [-1.45, 3.33, 44.33], [-2.41, 1.17, 43.2], [-0.48, 5.49, 43.2], [2.0, 4.32, 43.23], [0.09, 2.96, 42.24], [3.91, 5.68, 42.24], [-0.07, 7.27, 40.82], [1.31, 5.3, 40.82], [-1.64, 1.72, 40.85], [-1.26, 4.95, 40.85], [3.95, 5.7, 39.47], [0.05, 2.93, 39.47], [2.0, 4.32, 38.54], [-0.49, 5.49, 38.44], [-2.41, 1.17, 38.44], [-1.45, 3.33, 37.42], [-0.07, 1.37, 37.42], [3.08, 5.11, 36.41], [0.89, 3.52, 36.41], [0.61, 6.31, 36.29], [-1.32, 4.91, 35.34], [-1.56, 1.78, 35.34], [1.3, 5.31, 34.03], [-0.05, 7.27, 33.91], [3.85, 5.65, 34.01], [0.11, 3.0, 33.97], [-1.63, 1.72, 32.57], [-1.36, 4.9, 32.56], [0.63, 6.15, 31.51], [0.92, 3.45, 31.67], [3.12, 5.06, 31.72]], "largest_force_eV_per_A": 0.073}, "notes_on_the_results": {"warnings": ["The joined cell has rearranged, moving an atom of Al in AlInAs₂ by 1.4 Å, and another search could end elsewhere.", "The crystals have begun to react or mix, and the values include that. These atoms have lost at least half of their shortest bonds to their own crystal, and are bonded to the other: 1 As of AlInAs₂ (from Al to Si)."]}, "run_times": ["structure search with the learned potential PET-MAD and D3 (192 atoms): 394 s on 16 vCPUs (Intel Xeon).", "r²SCAN+rVV10 potentials and edges of a bulk crystal in our DFT code (4 atoms): 4 s on 16 vCPUs (AMD EPYC).", "HSE06 band edges of a bulk crystal in our DFT code (4 atoms): 7 s on 16 vCPUs (AMD EPYC).", "r²SCAN+rVV10 relaxation of a slab in our DFT code, 7 runs (96 to 192 atoms): 66 to 963 s each on 16 vCPUs (AMD EPYC, Intel Xeon).", "r²SCAN+rVV10 single point of a slab in our DFT code, 3 runs (192 atoms): 434 to 705 s each on 60 vCPUs (AMD EPYC).", "r²SCAN+rVV10 single point of a slab in our DFT code, 4 runs (96 atoms): 184 to 492 s each on 16 vCPUs (AMD EPYC, Intel Xeon)."]}